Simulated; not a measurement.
{"material": "Pnma NdBO₃(011) on Cm ScAl₃N₄(010) [wurtzite (11-20)]", "family": "junctions of semiconductors and insulators", "design": {"substrate": "ScAl3N4", "film": "NdBO3", "fit": 1}, "method": "One abrupt interface between two stoichiometric slabs in vacuum, at 0 K, with the film strained to the substrate. Indices are on the axes of each space group's standard setting. Each crystal was relaxed beforehand in r²SCAN+rVV10 in VASP. The learned potential PET-MAD ranked its faces and endings, and with D3 chose the arrangement, and but for magnetic metals and some other magnets set the film's thinning and inner displacements and each slab's far face, which DFT holds as they are. r²SCAN+rVV10 in our DFT code (PAW, 480 eV, dipole correction) relaxed up to 6 Å on each side of the interface, and the same atoms of each slab alone, for up to three pairs of endings. The values are those of the pair with the highest work of separation less the cost of its two cuts, which is the potential's less what the bare slabs gain in DFT. Band edges are those of the unstrained bulk crystals in HSE06, plus any spin–orbit shift from r²SCAN in VASP, lined up by the atoms' potentials in each slab's middle, and followed to the interface along any field there.", "check_against_measurements": {"summary": "The valence offsets were compared with published measurements on 103 pairs, whatever face was measured, and the conduction offsets on 40, many of them derived from measured gaps. They were 0.91 and 0.93 eV off (root mean square). Half of the valence offsets were within 0.38 eV, but 19 missed by over 1 eV, and the worst by 3.9 eV. Sorted afterwards, those with a face that is said to be made neutral by a partly filled plane, or with a warning of a field, did no better than predicting no change, and those with a gap of over 6 eV were about 1.2 eV off. The work and the dipole are unchecked. About a fifth of the library was added after this comparison: most of its magnets, ordered alloys and semimetals, every crystal of over 24 atoms, and those with Pr, Nd or a noble gas.", "properties": {"valence offset": {"bar": "missed, with a mean error in a change of 0.92 eV, against a bar of 0.35 and 1.76 for predicting no change", "least_change_taken_as_resolved": "0.95 eV"}, "conduction offset": {"bar": "missed, with a mean error in a change of 0.70 eV, against a bar of 0.35 and 1.42 for predicting no change", "least_change_taken_as_resolved": "0.95 eV"}}}, "known_limit": "Our DFT code often warns that a k-mesh, which is shifted off Γ, lacks the crystal's symmetry. For 107 bulk crystals with that warning, the HSE06 gaps were within 0.1 eV of VASP's. Its effect on the slabs is untested.", "warnings": ["The 4f electrons of Nd are held in the core, as for a trivalent atom, by pslibrary's PAW files with an added f projector that was set by agreement with VASP.", "ScAl₃N₄ is a small ordered cell, which stands for a crystal whose mixed atoms are usually disordered. Its gap and band edges may differ from a random one's by a few tenths of an eV.", "In real NdBO₃, 4f levels can lie inside this gap, which may then be narrower by half an eV or more, and neither code has them.", "Nothing tests how far the two crystals would react in time, or whether this interface could be grown. Other faces, endings or oxygen contents can give very different values."], "caution": "Some of these results are doubtful; see the notes after them.", "substrate": {"formula": "ScAl3N4", "space_group": "Cm", "lattice_lengths_A": [11.554, 3.202, 5.592], "face": "(010)", "cells_in_the_ending": 1, "outer_planes_before_relaxing": "ScAl₃N₄, ScAl₃N₄ at 1.6 Å", "on_the_relaxed_bare_face": "each element's outermost atom lies at a depth of 0.0 Å for Sc, 0.1 Å for N and 0.4 Å for Al", "hse06_gap_eV": 5.04, "r2scan_rvv10_gap_without_spin_orbit_coupling_eV": 4.23, "spin_orbit_coupling_included": false, "bare_ionisation_energy_eV": 6.02, "bare_electron_affinity_eV": 0.98}, "film": {"formula": "NdBO3", "space_group": "Pnma", "lattice_lengths_A": [5.695, 5.04, 8.076], "face": "(011)", "cells_in_the_ending": 1, "outer_planes_before_relaxing": "Nd₂O₂, O₄ at 0.7 Å, B₄ at 1.4 Å, O₄ at 2.2 Å", "on_the_relaxed_bare_face": "each element's outermost atom lies at a depth of 0.0 Å for O, 0.3 Å for Nd and 1.3 Å for B", "note": "The lattice lengths are the unstrained crystal's, and the bare levels the strained film's.", "hse06_gap_eV": 6.42, "r2scan_rvv10_gap_without_spin_orbit_coupling_eV": 5.26, "spin_orbit_coupling_included": true, "bare_ionisation_energy_eV": 5.99, "bare_electron_affinity_eV": -0.43}, "fit": "2 cells of NdBO₃(011) on 2 of ScAl₃N₄(010), with [1-11] along [001], in 113.1 Å² and 392 atoms; the film is strained by +4.2% and +0.1% in the plane and −1.8% along its normal", "values": {"valence_offset_eV": -1.12, "conduction_offset_eV": 0.27, "work_of_separation_J_per_m2": 1.14, "shortest_distance_across_A": 1.87, "interface_dipole_eV": -1.15, "alignment": "straddling (type I), with the lower conduction edge in ScAl₃N₄ and the higher valence edge in ScAl₃N₄"}, "standard_errors": {}, "definitions": {"valence_offset_eV": "The film's valence edge less the substrate's.", "conduction_offset_eV": "The film's conduction edge less the substrate's.", "work_of_separation_J_per_m2": "The energy to part the interface into two relaxed slabs, with the film still strained.", "shortest_distance_across_A": "The shortest distance between an atom of the substrate and one of the film.", "interface_dipole_eV": "How far joining raises the film's levels against the substrate's, from where a common vacuum level puts them."}, "search": ["the learned potential PET-MAD, with D3's dispersion, relaxed 32 placings, and has a work of separation of 1.06 J/m² for this one", "ScAl₃N₄ ends, before relaxing and in one cell of its face, in ScAl₃N₄, ScAl₃N₄ at 1.6 Å", "NdBO₃ ends, before relaxing and in one cell of its face, in Nd₂O₂, O₄ at 0.7 Å, B₄ at 1.4 Å, O₄ at 2.2 Å", "ScAl₃N₄'s indices are on its ordered cell's axes, and its (010) is the (11-20) face of its parent wurtzite", "the potential has no spin, and was given La in place of Nd"], "other_endings": [], "bonding": "shortest distance across 1.87 Å (O–Al, the film's atom first); contacts within 1.17 times their covalent radii and 0.7 Å of both atoms' shortest: O–Al 1.8 per nm² at 1.87–1.92 Å, O–Sc 2.7 per nm² at 2.12–2.70 Å, Nd–N 4.4 per nm² at 2.43–3.17 Å, B–Sc 0.9 per nm² at 2.90 Å, Nd–Al 1.8 per nm² at 2.97–3.02 Å", "structure": {"cell_A": [[-11.184, 0.0, 0.0], [-5.592, -10.111, 0.0], [0.0, 0.0, 53.76]], "symbols": "Sc Al Al Al N N N N Sc Al Al Al N N N N Sc Al Al Al N N N N Sc Al Al Al N N N N Sc Al Al Al N N N N Sc Al Al Al N N N N Sc Al Al Al N N N N Sc Al Al Al N N N N Sc Al Al Al N N N N Sc Al Al Al N N N N Sc Al Al Al N N N N Sc Al Al Al N N N N Sc Al Al Al N N N N Sc Al Al Al N N N N Sc Al Al Al N N N N Sc Al Al Al N N N N Sc Al Al Al N N N N Sc Al Al Al N N N N Sc Al Al Al N N N N Sc Al Al Al N N N N Sc Al Al Al N N N N Sc Al Al Al N N N N Sc Al Al Al N N N N Sc Al Al Al N N N N Nd Nd O O O O O O B B B B O O O O O O Nd Nd Nd Nd O O O O O O B B B B O O O O O O Nd Nd Nd Nd O O O O O O B B B B O O O O O O Nd Nd Nd Nd O O O O O O B B B B O O O O O O Nd Nd Nd Nd O O O O O O B B B B O O O O O O Nd Nd Nd Nd O O O O O O B B B B O O O O O O Nd Nd Nd Nd O O O O O O B B B B O O O O O O Nd Nd Nd Nd O O O O O O B B B B O O O O O O Nd Nd Nd Nd O O O O O O B B B B O O O O O O Nd Nd Nd Nd O O O O O O B B B B O O O O O O Nd Nd", "substrate_atoms": 192, "positions_from_the_learned_potential_A": [[-8.47, -5.12, 6.98], [-6.7, -7.4, 7.56], [-8.17, -9.98, 7.43], [-6.78, -2.45, 7.47], [-6.54, -5.64, 7.27], [-8.33, -8.18, 7.35], [-6.63, -0.71, 7.06], [-8.41, -3.18, 7.34], [-11.16, -0.05, 8.66], [-9.32, -2.51, 8.8], [-11.2, -5.01, 8.76], [-9.35, -7.56, 8.8], [-9.18, -0.6, 8.8], [-11.18, -3.05, 8.81], [-9.46, -5.7, 8.68], [-11.18, -8.08, 8.85], [-8.41, -5.07, 10.34], [-6.5, -7.5, 10.44], [-8.34, -10.08, 10.4], [-6.55, -2.51, 10.43], [-6.41, -5.59, 10.4], [-8.36, -8.1, 10.41], [-6.6, -0.63, 10.34], [-8.4, -2.99, 10.42], [-11.18, -0.0, 11.99], [-9.28, -2.43, 11.99], [-11.15, -5.0, 11.99], [-9.32, -7.57, 11.99], [-9.19, -0.53, 11.99], [-11.14, -3.04, 11.99], [-9.43, -5.7, 11.99], [-11.18, -8.03, 11.99], [-8.39, -5.06, 13.59], [-6.48, -7.49, 13.59], [-8.35, -10.06, 13.59], [-6.53, -2.51, 13.59], [-6.39, -5.58, 13.59], [-8.35, -8.1, 13.59], [-6.63, -0.64, 13.59], [-8.39, -2.98, 13.59], [-11.18, -0.0, 15.19], [-9.28, -2.43, 15.19], [-11.15, -5.0, 15.19], [-9.32, -7.57, 15.19], [-9.19, -0.53, 15.19], [-11.14, -3.04, 15.19], [-9.43, -5.7, 15.19], [-11.18, -8.03, 15.19], [-8.39, -5.06, 16.79], [-6.48, -7.49, 16.79], [-8.35, -10.06, 16.79], [-6.53, -2.51, 16.79], [-6.39, -5.58, 16.79], [-8.35, -8.1, 16.79], [-6.63, -0.64, 16.79], [-8.39, -2.98, 16.79], [-11.18, -0.0, 18.39], [-9.28, -2.43, 18.39], [-11.15, -5.0, 18.39], [-9.32, -7.57, 18.39], [-9.19, -0.53, 18.39], [-11.14, -3.04, 18.39], [-9.43, -5.7, 18.39], [-11.18, -8.03, 18.39], [-8.39, -5.09, 20.01], [-6.48, -7.5, 19.99], [-8.36, -10.04, 19.99], [-6.53, -2.49, 19.97], [-6.39, -5.59, 19.99], [-8.37, -8.08, 20.01], [-6.61, -0.62, 20.05], [-8.37, -3.0, 19.95], [-11.17, -0.01, 21.65], [-9.27, -2.46, 21.49], [-11.19, -5.03, 21.45], [-9.38, -7.57, 21.62], [-9.16, -0.56, 21.63], [-11.15, -3.05, 21.49], [-9.46, -5.68, 21.65], [-11.22, -8.08, 21.57], [-8.37, -5.16, 23.29], [-6.51, -7.59, 23.19], [-8.38, -9.99, 23.21], [-6.55, -2.5, 23.22], [-6.41, -5.68, 23.16], [-8.4, -8.03, 23.26], [-6.64, -0.64, 23.5], [-8.35, -3.07, 23.08], [-0.17, -0.24, 25.05], [-9.52, -2.42, 24.32], [-11.01, -4.84, 24.14], [-9.51, -7.45, 24.83], [-9.33, -0.69, 24.77], [-11.17, -3.09, 24.48], [-9.57, -5.59, 24.89], [-11.18, -8.08, 24.66], [-2.88, -5.12, 6.98], [-12.29, -7.4, 7.56], [-13.76, -9.98, 7.43], [-12.37, -2.45, 7.47], [-12.13, -5.64, 7.27], [-13.92, -8.18, 7.35], [-1.04, -0.71, 7.06], [-2.81, -3.18, 7.34], [-5.57, -0.05, 8.66], [-3.72, -2.51, 8.8], [-5.61, -5.01, 8.76], [-14.95, -7.56, 8.8], [-3.59, -0.6, 8.8], [-5.59, -3.05, 8.81], [-3.86, -5.7, 8.68], [-5.59, -8.08, 8.85], [-2.82, -5.07, 10.34], [-12.09, -7.5, 10.44], [-13.94, -10.08, 10.4], [-12.14, -2.51, 10.43], [-12.0, -5.59, 10.4], [-13.96, -8.1, 10.41], [-1.01, -0.63, 10.34], [-2.81, -2.99, 10.42], [-5.59, -0.0, 11.99], [-3.69, -2.43, 11.99], [-5.56, -5.0, 11.99], [-14.91, -7.57, 11.99], [-3.59, -0.53, 11.99], [-5.55, -3.04, 11.99], [-3.83, -5.7, 11.99], [-5.59, -8.03, 11.99], [-13.98, -5.06, 13.59], [-12.07, -7.49, 13.59], [-13.94, -10.06, 13.59], [-12.12, -2.51, 13.59], [-11.98, -5.58, 13.59], [-13.94, -8.1, 13.59], [-1.04, -0.64, 13.59], [-2.79, -2.98, 13.59], [-5.59, -0.0, 15.19], [-3.69, -2.43, 15.19], [-5.56, -5.0, 15.19], [-14.91, -7.57, 15.19], [-3.59, -0.53, 15.19], [-5.55, -3.04, 15.19], [-3.83, -5.7, 15.19], [-5.59, -8.03, 15.19], [-13.98, -5.06, 16.79], [-12.07, -7.49, 16.79], [-13.94, -10.06, 16.79], [-12.12, -2.51, 16.79], [-11.98, -5.58, 16.79], [-13.94, -8.1, 16.79], [-1.04, -0.64, 16.79], [-2.79, -2.98, 16.79], [-5.59, -0.0, 18.39], [-3.69, -2.43, 18.39], [-5.56, -5.0, 18.39], [-14.91, -7.57, 18.39], [-3.59, -0.53, 18.39], [-5.55, -3.04, 18.39], [-3.83, -5.7, 18.39], [-5.59, -8.03, 18.39], [-14.0, -5.1, 20.03], [-12.09, -7.53, 19.98], [-13.94, -10.06, 20.01], [-12.13, -2.49, 19.94], [-12.02, -5.62, 19.93], [-13.97, -8.1, 20.02], [-1.03, -0.62, 20.02], [-2.78, -3.01, 19.92], [-5.63, -0.04, 21.75], [-3.7, -2.44, 21.42], [-5.56, -5.02, 21.57], [-14.95, -7.59, 21.65], [-3.62, -0.52, 21.58], [-5.57, -3.03, 21.56], [-3.84, -5.71, 21.69], [-5.61, -8.06, 21.57], [-2.85, -5.14, 23.37], [-12.13, -7.57, 23.19], [-13.97, -10.08, 23.29], [-12.19, -2.48, 23.04], [-12.1, -5.66, 22.99], [-14.01, -8.14, 23.31], [-1.08, -0.63, 23.25], [-2.77, -3.07, 22.96], [-11.09, -9.98, 25.18], [-3.92, -2.24, 24.07], [-5.4, -4.97, 24.49], [-15.11, -7.65, 24.9], [-3.67, -0.59, 24.67], [-5.39, -3.18, 24.54], [-3.93, -5.82, 25.0], [-5.69, -8.3, 24.7], [-6.25, -4.84, 46.58], [-13.23, -7.34, 46.57], [-3.8, -5.45, 46.78], [-11.53, -9.2, 46.77], [-15.19, -8.42, 45.99], [-9.12, -7.61, 46.0], [-6.09, -7.11, 45.94], [-8.42, -1.24, 45.98], [-5.05, -7.79, 45.36], [-7.36, -1.9, 45.39], [-11.6, -9.39, 45.43], [-3.71, -5.28, 45.44], [-7.8, -4.99, 44.74], [-13.88, -5.9, 44.71], [-12.58, -8.75, 44.67], [-4.73, -4.67, 44.71], [-10.12, -6.91, 43.99], [-5.07, -7.88, 43.97], [-7.59, -7.37, 43.91], [-14.57, -9.93, 43.9], [-4.04, -6.22, 42.48], [-8.18, -3.6, 42.49], [-12.66, -6.62, 42.38], [-6.59, -5.64, 42.38], [-12.96, -9.98, 41.76], [-6.87, -8.95, 41.76], [-14.84, -8.52, 41.67], [-8.84, -7.61, 41.68], [-13.86, -9.24, 41.03], [-7.86, -8.35, 41.04], [-6.62, -5.74, 41.01], [-12.62, -6.63, 41.01], [-5.64, -6.46, 40.37], [-11.65, -7.36, 40.36], [-7.52, -5.01, 40.28], [-13.61, -6.02, 40.28], [-7.83, -8.37, 39.67], [-13.89, -9.33, 39.66], [-5.25, -8.77, 39.63], [-9.49, -6.29, 39.61], [-12.88, -7.63, 38.21], [-5.85, -5.05, 38.23], [-7.51, -2.97, 38.17], [-4.25, -7.06, 38.19], [-7.81, -6.34, 37.56], [-10.11, -0.26, 37.57], [-12.49, -9.94, 37.48], [-6.49, -9.03, 37.48], [-8.71, -5.6, 36.83], [-5.51, -9.77, 36.84], [-4.27, -7.16, 36.82], [-7.47, -2.99, 36.81], [-14.48, -7.88, 36.17], [-6.5, -3.73, 36.16], [-5.17, -6.42, 36.09], [-11.26, -7.44, 36.08], [-5.48, -9.79, 35.48], [-8.74, -5.7, 35.46], [-8.49, -0.07, 35.44], [-7.14, -7.71, 35.42], [-7.73, -3.99, 34.02], [-14.68, -6.46, 34.03], [-5.16, -4.39, 33.98], [-13.08, -8.48, 33.99], [-5.46, -7.75, 33.36], [-7.76, -1.67, 33.37], [-7.34, -6.3, 33.28], [-9.73, -0.34, 33.29], [-6.36, -7.02, 32.63], [-8.75, -1.07, 32.64], [-13.1, -8.58, 32.62], [-5.12, -4.4, 32.61], [-12.13, -9.29, 31.97], [-4.15, -5.14, 31.97], [-14.05, -7.92, 31.87], [-6.14, -3.82, 31.89], [-8.75, -1.08, 31.27], [-6.4, -7.14, 31.26], [-8.94, -6.55, 31.14], [-15.99, -9.15, 31.1], [-5.39, -5.37, 29.79], [-12.35, -7.88, 29.72], [-13.99, -5.92, 29.83], [-7.93, -4.94, 29.7], [-14.27, -9.12, 28.86], [-8.12, -8.15, 28.8], [-4.92, -7.69, 28.74], [-7.52, -1.91, 29.09], [-15.07, -8.31, 28.08], [-9.14, -7.67, 28.02], [-7.95, -4.88, 28.3], [-13.99, -5.82, 28.44], [-6.86, -5.4, 27.65], [-12.98, -6.48, 27.8], [-11.65, -9.61, 27.27], [-3.86, -5.15, 27.91], [-8.98, -7.68, 26.62], [-14.95, -8.34, 26.69], [-6.47, -7.61, 26.92], [-8.2, -0.61, 27.01], [-9.04, -9.89, 46.58], [-10.43, -2.28, 46.57], [-1.01, -0.4, 46.78], [-8.73, -4.15, 46.77], [-12.39, -3.36, 45.99], [-6.33, -2.56, 46.0], [-3.3, -2.06, 45.94], [-11.21, -6.29, 45.98], [-2.25, -2.73, 45.36], [-10.16, -6.96, 45.39], [-8.81, -4.33, 45.43], [-0.91, -0.23, 45.44], [-10.6, -10.04, 44.74], [-11.08, -0.85, 44.71], [-9.78, -3.69, 44.67], [-7.52, -9.73, 44.71], [-7.32, -1.86, 43.99], [-2.27, -2.83, 43.97], [-4.79, -2.32, 43.91], [-11.78, -4.88, 43.9], [-1.24, -1.17, 42.48], [-10.98, -8.66, 42.49], [-9.86, -1.56, 42.38], [-3.79, -0.59, 42.38], [-10.17, -4.92, 41.76], [-4.07, -3.9, 41.76], [-12.04, -3.46, 41.67], [-6.04, -2.56, 41.68], [-11.07, -4.18, 41.03], [-5.07, -3.3, 41.04], [-3.83, -0.69, 41.01], [-9.83, -1.57, 41.01], [-2.85, -1.4, 40.37], [-8.85, -2.31, 40.36], [-10.32, -10.06, 40.28], [-10.82, -0.97, 40.28], [-5.03, -3.32, 39.67], [-11.09, -4.28, 39.66], [-2.46, -3.71, 39.63], [-6.69, -1.24, 39.61], [-10.08, -2.57, 38.21], [-8.64, -10.1, 38.23], [-10.3, -8.03, 38.17], [-1.45, -2.01, 38.19], [-5.02, -1.28, 37.56], [-12.91, -5.31, 37.57], [-9.69, -4.88, 37.48], [-3.69, -3.98, 37.48], [-5.92, -0.54, 36.83], [-2.72, -4.71, 36.84], [-1.47, -2.1, 36.82], [-10.27, -8.04, 36.81], [-11.68, -2.82, 36.17], [-9.3, -8.78, 36.16], [-2.38, -1.37, 36.09], [-8.47, -2.39, 36.08], [-2.68, -4.73, 35.48], [-5.94, -0.64, 35.46], [-11.29, -5.13, 35.44], [-4.34, -2.65, 35.42], [-10.53, -9.04, 34.02], [-11.89, -1.41, 34.03], [-7.95, -9.44, 33.98], [-10.28, -3.42, 33.99], [-2.67, -2.7, 33.36], [-10.56, -6.73, 33.37], [-4.55, -1.24, 33.28], [-12.52, -5.39, 33.29], [-3.57, -1.96, 32.63], [-11.55, -6.13, 32.64], [-10.31, -3.52, 32.62], [-7.92, -9.46, 32.61], [-9.33, -4.24, 31.97], [-1.35, -0.09, 31.97], [-11.22, -2.82, 31.88], [-8.93, -8.88, 31.87], [-11.48, -6.16, 31.27], [-3.62, -2.05, 31.27], [-6.18, -1.49, 31.18], [-13.2, -4.08, 31.17], [-2.69, -0.34, 29.73], [-9.62, -2.88, 29.79], [-11.45, -0.49, 29.42], [-10.88, -9.93, 29.53], [-11.62, -4.02, 29.1], [-5.44, -3.03, 29.08], [-2.36, -2.66, 29.03], [-10.2, -7.06, 28.66], [-12.6, -3.37, 28.34], [-6.47, -2.46, 28.37], [-5.14, -0.03, 28.15], [-11.19, -0.68, 28.08], [-4.03, -0.7, 27.74], [-10.2, -1.57, 27.75], [-9.02, -4.25, 27.75], [-6.28, -10.1, 27.1], [-6.4, -2.27, 27.04], [-12.72, -3.62, 27.02], [-4.0, -3.02, 27.06], [-10.98, -5.37, 27.08]], "relaxed_positions_A": [[-8.47, -5.12, 6.98], [-6.7, -7.4, 7.56], [-8.17, -9.98, 7.43], [-6.78, -2.45, 7.47], [-6.54, -5.64, 7.27], [-8.33, -8.18, 7.35], [-6.63, -0.71, 7.06], [-8.41, -3.18, 7.34], [-11.16, -0.05, 8.66], [-9.32, -2.51, 8.8], [-11.2, -5.01, 8.76], [-9.35, -7.56, 8.8], [-9.18, -0.6, 8.8], [-11.18, -3.05, 8.81], [-9.46, -5.7, 8.68], [-11.18, -8.08, 8.85], [-8.41, -5.07, 10.34], [-6.5, -7.5, 10.44], [-8.34, -10.08, 10.4], [-6.55, -2.51, 10.43], [-6.41, -5.59, 10.4], [-8.36, -8.1, 10.41], [-6.6, -0.63, 10.34], [-8.4, -2.99, 10.42], [-11.18, -0.0, 11.99], [-9.28, -2.43, 11.99], [-11.15, -5.0, 11.99], [-9.32, -7.57, 11.99], [-9.19, -0.53, 11.99], [-11.14, -3.04, 11.99], [-9.43, -5.7, 11.99], [-11.18, -8.03, 11.99], [-8.39, -5.06, 13.59], [-6.48, -7.49, 13.59], [-8.35, -10.06, 13.59], [-6.53, -2.51, 13.59], [-6.39, -5.58, 13.59], [-8.35, -8.1, 13.59], [-6.63, -0.64, 13.59], [-8.39, -2.98, 13.59], [-11.18, -0.0, 15.19], [-9.28, -2.43, 15.19], [-11.15, -5.0, 15.19], [-9.32, -7.57, 15.19], [-9.19, -0.53, 15.19], [-11.14, -3.04, 15.19], [-9.43, -5.7, 15.19], [-11.18, -8.03, 15.19], [-8.39, -5.06, 16.79], [-6.48, -7.49, 16.79], [-8.35, -10.06, 16.79], [-6.53, -2.51, 16.79], [-6.39, -5.58, 16.79], [-8.35, -8.1, 16.79], [-6.63, -0.64, 16.79], [-8.39, -2.98, 16.79], [-11.18, -0.0, 18.39], [-9.28, -2.43, 18.39], [-11.15, -5.0, 18.39], [-9.32, -7.57, 18.39], [-9.19, -0.53, 18.39], [-11.14, -3.04, 18.39], [-9.43, -5.7, 18.39], [-11.18, -8.03, 18.39], [-8.39, -5.1, 20.03], [-6.48, -7.51, 20.0], [-8.36, -10.03, 20.0], [-6.53, -2.5, 19.98], [-6.39, -5.6, 20.0], [-8.37, -8.07, 20.02], [-6.6, -0.62, 20.05], [-8.37, -3.02, 19.96], [-11.16, -0.04, 21.66], [-9.26, -2.49, 21.52], [-11.2, -5.04, 21.45], [-9.39, -7.58, 21.63], [-9.14, -0.59, 21.64], [-11.14, -3.06, 21.49], [-9.46, -5.68, 21.67], [-11.23, -8.1, 21.56], [-8.38, -5.21, 23.34], [-6.52, -7.62, 23.2], [-8.39, -10.01, 23.23], [-6.54, -2.55, 23.25], [-6.41, -5.7, 23.2], [-8.41, -8.04, 23.27], [-6.62, -0.7, 23.51], [-8.35, -3.12, 23.13], [-0.18, -0.26, 25.06], [-9.48, -2.45, 24.4], [-11.03, -4.85, 24.1], [-9.56, -7.5, 24.84], [-9.31, -0.7, 24.82], [-11.16, -3.11, 24.47], [-9.66, -5.64, 24.91], [-11.17, -8.23, 24.61], [-2.88, -5.12, 6.98], [-12.29, -7.4, 7.56], [-13.76, -9.98, 7.43], [-12.37, -2.45, 7.47], [-12.13, -5.64, 7.27], [-13.92, -8.18, 7.35], [-1.04, -0.71, 7.06], [-2.81, -3.18, 7.34], [-5.57, -0.05, 8.66], [-3.72, -2.51, 8.8], [-5.61, -5.01, 8.76], [-14.95, -7.56, 8.8], [-3.59, -0.6, 8.8], [-5.59, -3.05, 8.81], [-3.86, -5.7, 8.68], [-5.59, -8.08, 8.85], [-2.82, -5.07, 10.34], [-12.09, -7.5, 10.44], [-13.94, -10.08, 10.4], [-12.14, -2.51, 10.43], [-12.0, -5.59, 10.4], [-13.96, -8.1, 10.41], [-1.01, -0.63, 10.34], [-2.81, -2.99, 10.42], [-5.59, -0.0, 11.99], [-3.69, -2.43, 11.99], [-5.56, -5.0, 11.99], [-14.91, -7.57, 11.99], [-3.59, -0.53, 11.99], [-5.55, -3.04, 11.99], [-3.83, -5.7, 11.99], [-5.59, -8.03, 11.99], [-13.98, -5.06, 13.59], [-12.07, -7.49, 13.59], [-13.94, -10.06, 13.59], [-12.12, -2.51, 13.59], [-11.98, -5.58, 13.59], [-13.94, -8.1, 13.59], [-1.04, -0.64, 13.59], [-2.79, -2.98, 13.59], [-5.59, -0.0, 15.19], [-3.69, -2.43, 15.19], [-5.56, -5.0, 15.19], [-14.91, -7.57, 15.19], [-3.59, -0.53, 15.19], [-5.55, -3.04, 15.19], [-3.83, -5.7, 15.19], [-5.59, -8.03, 15.19], [-13.98, -5.06, 16.79], [-12.07, -7.49, 16.79], [-13.94, -10.06, 16.79], [-12.12, -2.51, 16.79], [-11.98, -5.58, 16.79], [-13.94, -8.1, 16.79], [-1.04, -0.64, 16.79], [-2.79, -2.98, 16.79], [-5.59, -0.0, 18.39], [-3.69, -2.43, 18.39], [-5.56, -5.0, 18.39], [-14.91, -7.57, 18.39], [-3.59, -0.53, 18.39], [-5.55, -3.04, 18.39], [-3.83, -5.7, 18.39], [-5.59, -8.03, 18.39], [-14.01, -5.11, 20.05], [-12.1, -7.54, 19.98], [-13.93, -10.07, 20.02], [-12.12, -2.49, 19.94], [-12.02, -5.63, 19.92], [-13.97, -8.11, 20.02], [-1.03, -0.62, 20.02], [-2.77, -3.02, 19.91], [-5.63, -0.06, 21.78], [-3.69, -2.45, 21.41], [-5.57, -5.03, 21.6], [-14.95, -7.61, 21.66], [-3.62, -0.53, 21.58], [-5.56, -3.04, 21.57], [-3.86, -5.73, 21.68], [-5.62, -8.09, 21.58], [-2.87, -5.17, 23.37], [-12.13, -7.62, 23.2], [-13.95, -10.13, 23.32], [-12.18, -2.48, 23.04], [-12.12, -5.71, 22.98], [-14.02, -8.19, 23.3], [-1.08, -0.64, 23.25], [-2.74, -3.1, 22.92], [-11.08, -10.1, 25.26], [-3.9, -2.3, 24.05], [-5.4, -5.02, 24.57], [-15.13, -7.69, 24.88], [-3.64, -0.68, 24.69], [-5.34, -3.24, 24.57], [-3.91, -5.88, 24.97], [-5.72, -8.31, 24.72], [-6.27, -4.72, 46.36], [-13.25, -7.22, 46.35], [-3.82, -5.34, 46.56], [-11.55, -9.09, 46.55], [-15.21, -8.31, 45.77], [-9.14, -7.5, 45.78], [-6.11, -7.0, 45.72], [-8.43, -1.13, 45.76], [-5.07, -7.67, 45.14], [-7.38, -1.79, 45.17], [-11.62, -9.28, 45.21], [-3.73, -5.17, 45.22], [-7.82, -4.88, 44.52], [-13.9, -5.79, 44.49], [-12.6, -8.64, 44.45], [-4.74, -4.56, 44.49], [-10.14, -6.8, 43.77], [-5.09, -7.77, 43.75], [-7.6, -7.26, 43.69], [-14.59, -9.82, 43.68], [-4.05, -6.11, 42.26], [-8.2, -3.49, 42.27], [-12.68, -6.51, 42.16], [-6.61, -5.53, 42.16], [-12.98, -9.86, 41.54], [-6.89, -8.84, 41.54], [-14.86, -8.41, 41.45], [-8.86, -7.5, 41.46], [-13.88, -9.12, 40.81], [-7.88, -8.24, 40.82], [-6.64, -5.63, 40.79], [-12.64, -6.51, 40.79], [-5.66, -6.35, 40.15], [-11.67, -7.25, 40.14], [-7.54, -4.89, 40.06], [-13.63, -5.91, 40.06], [-7.85, -8.26, 39.45], [-13.91, -9.22, 39.44], [-5.27, -8.66, 39.41], [-9.51, -6.18, 39.39], [-12.9, -7.51, 38.0], [-5.87, -4.93, 38.01], [-7.53, -2.86, 37.95], [-4.26, -6.95, 37.97], [-7.83, -6.22, 37.34], [-10.13, -0.14, 37.35], [-12.51, -9.82, 37.26], [-6.51, -8.92, 37.26], [-8.73, -5.49, 36.61], [-5.53, -9.66, 36.62], [-4.29, -7.05, 36.6], [-7.49, -2.87, 36.59], [-14.5, -7.76, 35.95], [-6.52, -3.61, 35.94], [-5.19, -6.31, 35.87], [-11.28, -7.33, 35.86], [-5.5, -9.68, 35.26], [-8.76, -5.58, 35.24], [-8.51, 0.04, 35.22], [-7.16, -7.6, 35.2], [-7.75, -3.88, 33.8], [-14.7, -6.35, 33.81], [-5.18, -4.28, 33.76], [-13.1, -8.37, 33.77], [-5.48, -7.64, 33.15], [-7.78, -1.56, 33.15], [-7.36, -6.18, 33.06], [-9.75, -0.22, 33.07], [-6.38, -6.9, 32.42], [-8.77, -0.96, 32.42], [-13.12, -8.46, 32.4], [-5.14, -4.29, 32.39], [-12.14, -9.18, 31.75], [-4.17, -5.03, 31.75], [-14.06, -7.78, 31.67], [-6.16, -3.7, 31.68], [-8.77, -1.0, 31.06], [-6.41, -7.02, 31.04], [-8.94, -6.46, 30.98], [-16.01, -9.02, 30.97], [-5.4, -5.26, 29.6], [-12.37, -7.74, 29.58], [-14.0, -5.75, 29.67], [-7.92, -4.87, 29.53], [-14.32, -8.97, 28.88], [-8.18, -8.04, 28.8], [-4.97, -7.53, 28.67], [-7.52, -1.82, 28.94], [-15.12, -8.2, 28.07], [-9.17, -7.59, 27.97], [-7.94, -4.82, 28.13], [-13.99, -5.67, 28.29], [-6.9, -5.42, 27.47], [-12.97, -6.34, 27.66], [-11.76, -9.41, 27.34], [-3.87, -4.98, 27.77], [-8.96, -7.7, 26.6], [-15.0, -8.34, 26.69], [-6.53, -7.68, 26.92], [-8.26, -0.43, 27.04], [-9.06, -9.78, 46.36], [-10.45, -2.17, 46.35], [-1.02, -0.29, 46.56], [-8.75, -4.04, 46.55], [-12.41, -3.25, 45.77], [-6.35, -2.44, 45.78], [-3.32, -1.95, 45.72], [-11.23, -6.18, 45.76], [-2.27, -2.62, 45.14], [-10.18, -6.84, 45.17], [-8.83, -4.22, 45.21], [-0.93, -0.12, 45.22], [-10.62, -9.93, 44.52], [-11.1, -0.73, 44.49], [-9.8, -3.58, 44.45], [-7.54, -9.62, 44.49], [-7.34, -1.74, 43.77], [-2.29, -2.71, 43.75], [-4.81, -2.2, 43.69], [-11.79, -4.76, 43.68], [-1.26, -1.05, 42.26], [-10.99, -8.55, 42.27], [-9.88, -1.45, 42.16], [-3.81, -0.47, 42.16], [-10.18, -4.81, 41.54], [-4.09, -3.78, 41.54], [-12.06, -3.35, 41.45], [-6.06, -2.45, 41.46], [-11.08, -4.07, 40.81], [-5.09, -3.18, 40.82], [-3.84, -0.57, 40.79], [-9.84, -1.46, 40.79], [-2.87, -1.29, 40.15], [-8.87, -2.2, 40.14], [-10.34, -9.95, 40.06], [-10.84, -0.86, 40.06], [-5.05, -3.2, 39.45], [-11.11, -4.17, 39.44], [-2.48, -3.6, 39.41], [-6.71, -1.12, 39.39], [-10.1, -2.46, 38.0], [-8.66, -9.99, 38.01], [-10.32, -7.91, 37.95], [-1.47, -1.89, 37.97], [-5.04, -1.17, 37.34], [-12.93, -5.2, 37.35], [-9.71, -4.77, 37.26], [-3.71, -3.86, 37.26], [-5.94, -0.43, 36.61], [-2.73, -4.6, 36.62], [-1.49, -1.99, 36.6], [-10.29, -7.93, 36.59], [-11.7, -2.71, 35.95], [-9.31, -8.67, 35.94], [-2.4, -1.25, 35.87], [-8.49, -2.27, 35.86], [-2.7, -4.62, 35.26], [-5.96, -0.53, 35.24], [-11.31, -5.02, 35.22], [-4.36, -2.54, 35.2], [-10.55, -8.93, 33.8], [-11.9, -1.3, 33.81], [-7.97, -9.33, 33.76], [-10.3, -3.31, 33.77], [-2.69, -2.59, 33.15], [-10.58, -6.62, 33.15], [-4.56, -1.13, 33.06], [-12.54, -5.28, 33.07], [-3.59, -1.85, 32.42], [-11.57, -6.02, 32.42], [-10.33, -3.41, 32.4], [-7.94, -9.35, 32.39], [-9.35, -4.13, 31.75], [-1.37, 0.02, 31.75], [-11.25, -2.7, 31.68], [-8.96, -8.77, 31.66], [-11.48, -6.06, 31.05], [-3.65, -1.95, 31.06], [-6.2, -1.36, 31.03], [-13.22, -3.96, 31.02], [-2.71, -0.21, 29.63], [-9.56, -2.84, 29.66], [-11.51, -0.27, 29.36], [-10.88, -9.81, 29.51], [-11.6, -3.86, 29.0], [-5.46, -2.93, 28.87], [-2.33, -2.47, 28.91], [-10.23, -6.91, 28.56], [-12.58, -3.22, 28.23], [-6.48, -2.29, 28.18], [-5.2, 0.15, 28.14], [-11.25, -0.57, 28.06], [-4.1, -0.49, 27.64], [-10.22, -1.43, 27.76], [-8.99, -4.13, 27.6], [-6.41, -10.09, 27.06], [-6.38, -1.97, 26.86], [-12.72, -3.48, 26.92], [-3.95, -2.8, 27.03], [-11.0, -5.21, 27.04]], "largest_force_eV_per_A": 0.059}, "notes_on_the_results": {"warnings": ["In the joined cell, through much of the slab of NdBO₃, some distances between neighbours have changed by about 0.3 Å beyond any strain, so it may no longer have the structure that is named."]}, "run_times": ["structure search with the learned potential PET-MAD and D3 (392 atoms): 1,489 s on 16 vCPUs (AMD EPYC).", "r²SCAN+rVV10 potentials and edges of a bulk crystal in our DFT code, 2 runs (8 to 20 atoms): 4 to 11 s each on 16 vCPUs (AMD EPYC, Intel Xeon).", "HSE06 band edges of a bulk crystal in our DFT code (8 atoms): 8 s on 16 vCPUs (AMD EPYC).", "HSE06 band edges of a bulk crystal in our DFT code (20 atoms): 146 s on 16 vCPUs (AMD EPYC).", "r²SCAN+rVV10 relaxation of a slab in our DFT code, 3 runs (192 to 392 atoms): 108 to 2,199 s each on 16 vCPUs (AMD EPYC).", "r²SCAN+rVV10 single point of a slab in our DFT code, 3 runs (192 to 392 atoms): 51 to 370 s each on 16 vCPUs (AMD EPYC, Intel Xeon)."]}